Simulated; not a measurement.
{"material": "Fm-3m TaN(100) on P2₁/c As₂S₃(010)", "family": "metals on semiconductors and insulators", "design": {"substrate": "As2S3", "film": "TaN Fm-3m", "fit": 1}, "method": "One abrupt interface between two stoichiometric slabs in vacuum, at 0 K, with the film strained to the substrate. Indices are on the axes of each space group's standard setting. Each crystal was relaxed beforehand in r²SCAN+rVV10 in VASP. The learned potential PET-MAD ranked its faces and endings, and with D3 chose the arrangement, and but for magnetic metals and some other magnets set the film's thinning and inner displacements and each slab's far face, which DFT holds as they are. r²SCAN+rVV10 in our DFT code (PAW, 480 eV, dipole correction) relaxed up to 6 Å on each side of the interface, and the same atoms of each slab alone, for up to three pairs of endings. The values are those of the pair with the highest work of separation less the cost of its two cuts, which is the potential's less what the bare slabs gain in DFT. Band edges are those of the unstrained bulk crystals in HSE06, plus any spin–orbit shift from r²SCAN in VASP, lined up by the atoms' potentials in each slab's middle, and followed to the interface along any field there.", "check_against_measurements": {"summary": "The barriers were compared with published measurements on 249 pairs, whatever face was measured and with a pair's two barriers related by its measured gap, and were 0.45 eV off for electrons and 0.53 for holes (root mean square), with the largest misses on wide gaps. Their differences between two substrates under one metal beat predicting none, though for electrons only narrowly without the gaps of over 5 eV, but those between two metals on one substrate didn't: they were 0.44 eV off against 0.38, though 70% of those measured at 0.2 eV or more had the right sign. The works were compared with those of 62 pairs, mostly from liquid drops on ceramics or glass and then raised by 28% (the median by which the solid metals' calculated surface energies exceed their liquids' measured surface tensions), and were 0.76 J/m² too high on average, most of all on nitrides, SiC and diamond, and their differences were worse than predicting none (1.04 against 0.54 J/m²). The dipole is unchecked. Where two metals' barriers were calculated to differ by 0.65 eV or more, the measured difference was typically a third of that, so a ranking of metals is the calculation's, and may not hold in real contacts. The 25 electron barriers that were calculated at 0.6 eV or less, with 1.5 eV or more for holes, were 0.5 eV too low on average. About a fifth of the library was added after this comparison: most of its magnets, ordered alloys and semimetals, every crystal of over 24 atoms, and those with Pr, Nd or a noble gas. Eleven electron barriers with those metals, seven of them Cr's, were then 0.77 eV off, or 0.43 without Cr on BN, which was 2.2 eV too low. Three more were stopped unfinished.", "properties": {"electron barrier": {"bar": "missed, with an error in a change of substrate of 0.63 eV, against a bar of 0.40 and 1.31 for predicting no change", "least_change_taken_as_resolved": "0.65 eV"}, "hole barrier": {"bar": "missed, with an error in a change of substrate of 0.80 eV, against a bar of 0.40 and 1.71 for predicting no change", "least_change_taken_as_resolved": "0.8 eV"}}, "failed": {"a barrier's change between two metals on one substrate": "an error of 0.44 eV, against a bar of 0.40 and 0.38 for predicting no change", "work of separation": "an error in a change of 1.04 J/m², against a bar of 0.45 and 0.54 for predicting no change"}}, "known_limit": "Against measurements of liquid metals on crystals with a gap, this method's works of separation did worse than predicting no change. They are those of ideal, clean faces, and can be many times the measured ones, above all on diamond, SiC and nitrides.", "warnings": ["Nothing tests how far the two crystals would react in time, or whether this interface could be grown. Other faces, endings or oxygen contents can give very different values."], "caution": "Some of these results are doubtful; see the notes after them.", "substrate": {"formula": "As2S3", "space_group": "P2_1/c", "lattice_lengths_A": [4.258, 9.609, 12.206], "face": "(010)", "cells_in_the_ending": 1, "outer_planes_before_relaxing": "S₂, As₂S at 0.9 Å, As₂S at 2.0 Å, S₂ at 2.7 Å", "on_the_relaxed_bare_face": "each element's outermost atom lies at a depth of 0.0 Å for S and 0.7 Å for As", "hse06_gap_eV": 2.7, "r2scan_rvv10_gap_without_spin_orbit_coupling_eV": 2.06, "spin_orbit_coupling_included": true, "bare_ionisation_energy_eV": 6.29, "bare_electron_affinity_eV": 3.59}, "film": {"formula": "TaN", "space_group": "Fm-3m", "lattice_lengths_A": [4.389, 4.389, 4.389], "face": "(100)", "cells_in_the_ending": 1, "outer_planes_before_relaxing": "TaN, TaN at 2.2 Å", "on_the_relaxed_bare_face": "each element's outermost atom lies at a depth of 0.0 Å for N and 0.4 Å for Ta", "note": "The lattice lengths are the unstrained crystal's, and the bare levels the strained film's.", "bare_work_function_eV": 3.09}, "fit": "10 cells of TaN(100) on 2 of As₂S₃(010), with [001] along [100], in 97.7 Å² and 200 atoms; the film is strained by +4.6% and −3.0% in the plane and +0.0% along its normal", "values": {"electron_barrier_eV": 1.56, "hole_barrier_eV": 1.15, "work_of_separation_J_per_m2": 1.38, "shortest_distance_across_A": 2.29, "interface_dipole_eV": -2.05}, "standard_errors": {}, "definitions": {"electron_barrier_eV": "The substrate's conduction edge less the Fermi level.", "hole_barrier_eV": "The Fermi level less the substrate's valence edge.", "work_of_separation_J_per_m2": "The energy to part the interface into two relaxed slabs, with the film still strained.", "shortest_distance_across_A": "The shortest distance between an atom of the substrate and one of the film.", "interface_dipole_eV": "How far joining raises the film's levels against the substrate's, from where a common vacuum level puts them."}, "search": ["the learned potential PET-MAD, with D3's dispersion, relaxed 32 placings, and has a work of separation of 1.44 J/m² for this one", "As₂S₃ ends, before relaxing and in one cell of its face, in S₂, As₂S at 0.9 Å, As₂S at 2.0 Å, S₂ at 2.7 Å", "TaN ends, before relaxing and in one cell of its face, in TaN, TaN at 2.2 Å"], "other_endings": [], "bonding": "shortest distance across 2.29 Å (Ta–S, the film's atom first); contacts within 1.17 times their covalent radii and 0.7 Å of both atoms' shortest: Ta–S 7.2 per nm² at 2.29–2.61 Å, Ta–As 2.0 per nm² at 2.77–2.79 Å", "structure": {"cell_A": [[4.258, 0.0, 0.0], [-0.177, 22.943, 0.0], [0.0, 0.0, 44.8]], "symbols": "S S As As S S As As S S S S As As S S As As S S S S As As S S As As S S S S As As S S As As S S S S As As S S As As S S S S As As S S As As S S S S As As S S As As S S S S As As S S As As S S Ta N Ta N Ta N Ta N Ta N Ta N Ta N Ta N Ta N Ta N Ta N Ta N Ta N Ta N Ta N Ta N Ta N Ta N Ta N Ta N Ta N Ta N Ta N Ta N Ta N Ta N Ta N Ta N Ta N Ta N Ta N Ta N Ta N Ta N Ta N Ta N Ta N Ta N Ta N Ta N Ta N Ta N Ta N Ta N Ta N Ta N Ta N Ta N Ta N Ta N Ta N Ta N Ta N Ta N Ta N Ta N Ta N Ta N Ta N Ta N", "substrate_atoms": 80, "positions_from_the_learned_potential_A": [[0.11, 9.72, 6.86], [0.16, 4.65, 6.96], [1.6, 11.31, 7.54], [1.66, 3.08, 7.64], [2.47, 7.18, 7.86], [0.38, 1.44, 8.58], [3.75, 8.82, 8.84], [3.77, 5.61, 8.9], [2.23, 10.38, 9.49], [2.28, 4.01, 9.61], [2.02, 7.48, 11.67], [2.08, 1.14, 11.85], [0.55, 5.89, 12.4], [0.57, 2.69, 12.52], [3.93, 10.07, 12.67], [1.84, 4.33, 13.5], [2.65, 8.43, 13.65], [2.72, 0.15, 13.77], [4.16, 6.88, 14.32], [4.2, 1.75, 14.5], [-0.03, 9.72, 16.47], [0.0, 4.6, 16.65], [1.45, 11.32, 17.2], [1.51, 3.04, 17.33], [2.33, 7.14, 17.47], [0.24, 1.4, 18.31], [3.6, 8.78, 18.45], [3.62, 5.58, 18.57], [2.09, 10.33, 19.12], [2.14, 3.99, 19.3], [2.92, 7.05, 21.41], [2.18, 1.79, 22.25], [1.4, 6.07, 22.84], [0.84, 3.6, 22.21], [0.06, 10.36, 21.69], [2.87, 6.01, 24.46], [3.15, 8.82, 22.93], [3.26, 1.34, 24.14], [0.59, 8.71, 24.46], [0.06, 3.31, 24.36], [0.02, 21.19, 6.86], [0.07, 16.12, 6.96], [1.51, 22.79, 7.54], [1.57, 14.55, 7.64], [2.38, 18.65, 7.86], [0.29, 12.91, 8.58], [3.66, 20.29, 8.84], [3.68, 17.08, 8.9], [2.14, 21.86, 9.49], [2.2, 15.48, 9.61], [1.94, 18.96, 11.67], [1.99, 12.61, 11.85], [0.46, 17.36, 12.4], [0.48, 14.16, 12.52], [3.84, 21.54, 12.67], [1.75, 15.81, 13.5], [2.57, 19.9, 13.65], [2.64, 11.62, 13.77], [4.08, 18.35, 14.32], [4.11, 13.22, 14.5], [-0.12, 21.2, 16.47], [-0.08, 16.07, 16.65], [1.36, 22.79, 17.2], [1.43, 14.52, 17.33], [2.24, 18.61, 17.47], [0.15, 12.87, 18.31], [3.51, 20.25, 18.45], [3.53, 17.06, 18.57], [2.0, 21.8, 19.12], [2.06, 15.46, 19.3], [2.18, 18.39, 21.38], [2.59, 13.28, 21.67], [0.53, 17.3, 22.12], [1.14, 14.52, 23.01], [0.49, 21.61, 24.41], [2.67, 15.38, 24.35], [3.15, 19.95, 24.21], [3.06, 11.63, 23.12], [0.4, 18.15, 24.38], [0.52, 12.54, 24.41], [0.42, 15.04, 37.59], [2.55, 15.06, 37.94], [2.54, 15.29, 35.67], [0.4, 15.29, 35.46], [0.41, 15.08, 33.28], [2.54, 15.04, 33.42], [2.53, 15.35, 31.19], [0.4, 14.95, 31.15], [0.4, 15.34, 28.99], [2.53, 15.01, 28.99], [2.51, 15.33, 26.78], [0.39, 15.15, 26.81], [0.38, 19.63, 37.59], [2.51, 19.65, 37.94], [2.5, 19.88, 35.67], [0.37, 19.88, 35.46], [0.37, 19.66, 33.28], [2.5, 19.63, 33.42], [2.51, 19.94, 31.2], [0.38, 19.53, 31.18], [0.4, 19.93, 29.06], [2.53, 19.6, 29.04], [2.55, 19.89, 26.88], [0.43, 19.73, 26.93], [2.53, 17.34, 37.59], [0.4, 17.35, 37.94], [0.39, 17.58, 35.67], [2.52, 17.58, 35.46], [2.52, 17.37, 33.28], [0.39, 17.34, 33.42], [0.39, 17.29, 31.18], [2.51, 17.71, 31.16], [2.53, 17.32, 29.0], [0.4, 17.67, 28.99], [0.4, 17.41, 26.84], [2.53, 17.56, 26.83], [0.52, 1.28, 37.59], [2.65, 1.29, 37.94], [2.64, 1.52, 35.67], [0.51, 1.52, 35.46], [0.51, 1.31, 33.28], [2.64, 1.28, 33.42], [2.64, 1.58, 31.21], [0.52, 1.19, 31.13], [0.52, 1.54, 28.96], [2.66, 1.23, 29.01], [2.65, 1.5, 26.82], [0.54, 1.31, 26.77], [2.49, 21.93, 37.59], [0.36, 21.94, 37.94], [0.35, 22.17, 35.67], [2.48, 22.17, 35.46], [2.48, 21.96, 33.28], [0.35, 21.93, 33.42], [0.36, 21.9, 31.19], [2.48, 22.3, 31.17], [2.5, 21.91, 29.01], [0.36, 22.24, 29.01], [0.4, 21.93, 26.78], [2.53, 22.11, 26.83], [0.49, 5.87, 37.59], [2.62, 5.88, 37.94], [2.61, 6.11, 35.67], [0.47, 6.11, 35.46], [0.48, 5.9, 33.28], [2.61, 5.86, 33.42], [2.6, 6.16, 31.19], [0.47, 5.76, 31.16], [0.46, 6.15, 29.01], [2.59, 5.81, 29.0], [2.57, 6.13, 26.81], [0.46, 5.97, 26.85], [2.63, 3.57, 37.59], [0.51, 3.59, 37.94], [0.49, 3.82, 35.67], [2.62, 3.82, 35.46], [2.62, 3.6, 33.28], [0.5, 3.57, 33.42], [0.49, 3.52, 31.18], [2.61, 3.94, 31.16], [2.6, 3.53, 29.0], [0.47, 3.88, 28.99], [0.49, 3.53, 26.84], [2.6, 3.73, 26.84], [0.45, 10.46, 37.59], [2.58, 10.47, 37.94], [2.57, 10.7, 35.67], [0.44, 10.7, 35.46], [0.44, 10.49, 33.28], [2.57, 10.45, 33.42], [2.56, 10.77, 31.21], [0.43, 10.35, 31.17], [0.42, 10.76, 29.05], [2.55, 10.39, 29.03], [2.54, 10.74, 26.98], [0.41, 10.55, 26.9], [2.6, 8.16, 37.59], [0.47, 8.18, 37.94], [0.46, 8.4, 35.67], [2.59, 8.41, 35.46], [2.59, 8.19, 33.28], [0.46, 8.16, 33.42], [0.44, 8.11, 31.18], [2.57, 8.54, 31.18], [2.56, 8.12, 29.03], [0.43, 8.47, 29.0], [0.43, 8.21, 26.81], [2.56, 8.36, 26.88], [2.56, 12.75, 37.59], [0.44, 12.77, 37.94], [0.42, 12.99, 35.67], [2.55, 13.0, 35.46], [2.55, 12.78, 33.28], [0.42, 12.75, 33.42], [0.41, 12.72, 31.19], [2.53, 13.13, 31.16], [2.54, 12.74, 29.0], [0.4, 13.09, 29.0], [0.39, 12.77, 26.83], [2.53, 12.97, 26.83]], "relaxed_positions_A": [[0.11, 9.72, 6.86], [0.16, 4.65, 6.96], [1.6, 11.31, 7.54], [1.66, 3.08, 7.64], [2.47, 7.18, 7.86], [0.38, 1.44, 8.58], [3.75, 8.82, 8.84], [3.77, 5.61, 8.9], [2.23, 10.38, 9.49], [2.28, 4.01, 9.61], [2.02, 7.48, 11.67], [2.08, 1.14, 11.85], [0.55, 5.89, 12.4], [0.57, 2.69, 12.52], [3.93, 10.07, 12.67], [1.84, 4.33, 13.5], [2.65, 8.43, 13.65], [2.72, 0.15, 13.77], [4.16, 6.88, 14.32], [4.2, 1.75, 14.5], [-0.03, 9.72, 16.47], [0.0, 4.6, 16.65], [1.45, 11.32, 17.2], [1.51, 3.04, 17.33], [2.33, 7.14, 17.47], [0.24, 1.4, 18.31], [3.6, 8.78, 18.45], [3.62, 5.58, 18.57], [2.09, 10.33, 19.12], [2.14, 3.99, 19.3], [2.86, 6.99, 21.4], [2.11, 1.81, 22.16], [1.31, 6.04, 22.88], [0.75, 3.61, 22.17], [0.0, 10.28, 21.67], [2.86, 6.0, 24.46], [3.03, 8.77, 22.9], [3.16, 1.33, 24.05], [0.46, 8.76, 24.53], [-0.05, 3.31, 24.31], [0.02, 21.19, 6.86], [0.07, 16.12, 6.96], [1.51, 22.79, 7.54], [1.57, 14.55, 7.64], [2.38, 18.65, 7.86], [0.29, 12.91, 8.58], [3.66, 20.29, 8.84], [3.68, 17.08, 8.9], [2.14, 21.86, 9.49], [2.2, 15.48, 9.61], [1.94, 18.96, 11.67], [1.99, 12.61, 11.85], [0.46, 17.36, 12.4], [0.48, 14.16, 12.52], [3.84, 21.54, 12.67], [1.75, 15.81, 13.5], [2.57, 19.9, 13.65], [2.64, 11.62, 13.77], [4.08, 18.35, 14.32], [4.11, 13.22, 14.5], [-0.12, 21.2, 16.47], [-0.08, 16.07, 16.65], [1.36, 22.79, 17.2], [1.43, 14.52, 17.33], [2.24, 18.61, 17.47], [0.15, 12.87, 18.31], [3.51, 20.25, 18.45], [3.53, 17.06, 18.57], [2.0, 21.8, 19.12], [2.06, 15.46, 19.3], [2.39, 18.41, 21.47], [2.62, 13.26, 21.65], [0.68, 17.34, 22.08], [1.13, 14.52, 22.96], [0.53, 21.66, 24.18], [2.7, 15.38, 24.32], [3.24, 19.87, 24.33], [3.09, 11.62, 23.11], [0.49, 18.14, 24.45], [0.57, 12.55, 24.36], [0.39, 14.98, 37.58], [2.52, 15.0, 37.92], [2.51, 15.23, 35.66], [0.38, 15.23, 35.45], [0.38, 15.02, 33.27], [2.51, 14.98, 33.41], [2.51, 15.24, 31.2], [0.39, 14.83, 31.09], [0.39, 15.26, 28.88], [2.52, 14.91, 28.97], [2.51, 15.24, 26.73], [0.39, 15.06, 26.71], [0.36, 19.57, 37.58], [2.49, 19.59, 37.92], [2.48, 19.81, 35.66], [0.34, 19.82, 35.45], [0.35, 19.6, 33.27], [2.48, 19.57, 33.41], [2.5, 19.87, 31.23], [0.37, 19.26, 31.22], [0.38, 19.92, 29.2], [2.51, 19.44, 29.09], [2.53, 19.9, 27.0], [0.43, 19.74, 27.06], [2.5, 17.28, 37.58], [0.38, 17.29, 37.92], [0.36, 17.52, 35.66], [2.49, 17.52, 35.45], [2.49, 17.31, 33.27], [0.36, 17.28, 33.41], [0.37, 17.15, 31.16], [2.5, 17.64, 31.19], [2.51, 17.22, 29.07], [0.38, 17.64, 29.02], [0.39, 17.29, 26.91], [2.52, 17.48, 26.91], [0.5, 1.22, 37.58], [2.63, 1.23, 37.92], [2.62, 1.46, 35.66], [0.49, 1.46, 35.45], [0.49, 1.25, 33.27], [2.62, 1.22, 33.41], [2.62, 1.55, 31.22], [0.49, 1.18, 31.06], [0.48, 1.46, 28.85], [2.61, 1.18, 29.0], [2.59, 1.36, 26.79], [0.47, 1.15, 26.68], [2.47, 21.87, 37.58], [0.34, 21.88, 37.92], [0.33, 22.11, 35.66], [2.46, 22.11, 35.45], [2.46, 21.9, 33.27], [0.33, 21.86, 33.41], [0.33, 21.96, 31.18], [2.46, 22.37, 31.17], [2.46, 21.92, 29.03], [0.33, 22.17, 28.9], [0.3, 21.85, 26.45], [2.45, 22.07, 26.83], [0.46, 5.81, 37.58], [2.59, 5.82, 37.92], [2.58, 6.05, 35.66], [0.45, 6.05, 35.45], [0.45, 5.84, 33.27], [2.58, 5.8, 33.41], [2.57, 6.09, 31.21], [0.45, 5.66, 31.12], [0.44, 6.08, 28.94], [2.57, 5.7, 29.02], [2.54, 6.04, 26.81], [0.43, 5.85, 26.8], [2.61, 3.51, 37.58], [0.48, 3.53, 37.92], [0.47, 3.75, 35.66], [2.6, 3.76, 35.45], [2.6, 3.54, 33.27], [0.47, 3.51, 33.41], [0.46, 3.46, 31.15], [2.58, 3.91, 31.17], [2.58, 3.46, 29.02], [0.46, 3.84, 28.98], [0.46, 3.4, 26.83], [2.57, 3.64, 26.86], [0.43, 10.4, 37.58], [2.56, 10.41, 37.92], [2.55, 10.64, 35.66], [0.42, 10.64, 35.45], [0.42, 10.43, 33.27], [2.55, 10.39, 33.41], [2.54, 10.73, 31.21], [0.41, 10.21, 31.21], [0.4, 10.72, 29.13], [2.53, 10.26, 29.04], [2.52, 10.73, 27.02], [0.4, 10.55, 26.96], [2.57, 8.1, 37.58], [0.45, 8.12, 37.92], [0.43, 8.34, 35.66], [2.56, 8.35, 35.45], [2.56, 8.13, 33.27], [0.44, 8.1, 33.41], [0.41, 8.02, 31.16], [2.54, 8.51, 31.17], [2.53, 8.03, 29.05], [0.41, 8.46, 29.01], [0.39, 8.1, 26.84], [2.52, 8.29, 26.91], [2.54, 12.69, 37.58], [0.41, 12.7, 37.92], [0.4, 12.93, 35.66], [2.53, 12.94, 35.45], [2.53, 12.72, 33.27], [0.4, 12.69, 33.41], [0.39, 12.69, 31.17], [2.52, 13.06, 31.12], [2.52, 12.71, 28.92], [0.39, 13.02, 28.97], [0.39, 12.76, 26.79], [2.52, 12.93, 26.74]], "largest_force_eV_per_A": 0.086}, "notes_on_the_results": {"warnings": ["The joined cell has rearranged, moving an atom of S in As₂S₃ by 2.4 Å, and another search could end elsewhere.", "The crystals have begun to react or mix, and the values include that. These atoms have lost at least half of their shortest bonds to their own crystal, and are bonded to the other: 4 S of As₂S₃ (from As to Ta)."]}, "run_times": ["structure search with the learned potential PET-MAD and D3 (200 atoms): 400 s on 16 vCPUs (Intel Xeon).", "r²SCAN+rVV10 potentials and edges of a bulk crystal in our DFT code (20 atoms): 8 s on 16 vCPUs (AMD EPYC).", "HSE06 band edges of a bulk crystal in our DFT code (20 atoms): 20 s on 16 vCPUs (AMD EPYC).", "r²SCAN+rVV10 relaxation of a slab in our DFT code, 3 runs (80 to 200 atoms): 129 to 2,968 s each on 16 vCPUs (Intel Xeon).", "r²SCAN+rVV10 single point of a slab in our DFT code (200 atoms): 260 s on 60 vCPUs (Intel Xeon).", "r²SCAN+rVV10 single point of a slab in our DFT code, 2 runs (80 to 120 atoms): 210 to 215 s each on 16 vCPUs (Intel Xeon)."]}